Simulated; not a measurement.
{"formula": "K2PdTe3O12", "space_group": "R-3m", "property": "elastic stiffness", "method": {"name": "r²SCAN, from the stresses under strains of about 1% with the atoms relaxed, at 0 K", "program": "dft", "known_error": "In our tests of r²SCAN on semiconductors and insulators without moments, the bulk modulus was typically 6% from the measured one (167 crystals), and the shear modulus 4%, mostly too high (57)."}, "notes": ["The constants are the independent ones, in Voigt's notation, with x along a and y in the plane of a and b.", "The first three moduli are a polycrystal's, as Hill's means of Reuss's and Voigt's bounds, and they give the sound speeds and the Debye temperature. The hydrostatic bulk modulus is a single crystal's, in the limit of zero pressure. The minimum conductivity is Cahill's estimate of what vibrations alone would carry in the same solid fully disordered, at high temperature, and isn't the crystal's.", "An elastically stable crystal can still have unstable vibrations.", "The values leave out spin–orbit coupling.", "The remaining notes are on the crystal's structure and ground state.", "In our tests on compounds of Rh, Ir, Pd, Pt or Au with oxygen or a halogen, the gap in r²SCAN was typically 30 to 50% narrower than HSE06's, which may itself be too wide."], "values": {"bulk_modulus_GPa": 116, "shear_modulus_GPa": 82.2, "young_modulus_GPa": 199, "poisson_ratio": 0.21, "elastically_stable": true, "elastic_constants_GPa": {"C11": 252, "C12": 65.8, "C13": 59.2, "C33": 181, "C44": 79.0, "C14": 13.3}, "density_g_per_cm3": 4.94, "hydrostatic_bulk_modulus_GPa": 114, "bulk_modulus_bounds_GPa": [114, 117], "shear_modulus_bounds_GPa": [80.8, 83.6], "universal_anisotropy_index": 0.19, "bulk_over_shear_modulus": 1.41, "young_moduli_along_x_y_z_GPa": [220, 220, 159], "linear_compressibilities_along_x_y_z_per_TPa": [2.42, 2.42, 3.93], "longitudinal_sound_speed_km_per_s": 6.75, "transverse_sound_speed_km_per_s": 4.08, "mean_sound_speed_km_per_s": 4.51, "debye_temperature_K": 555, "minimum_lattice_thermal_conductivity_W_per_m_K": 1.4}, "structure": {"cell": {"a": 7.202, "c": 17.04}, "sites": [["K", "6c", 0, 0, 0.3709], ["Pd", "3a", 0, 0, 0], ["Te", "9d", 0.5, 0, 0.5], ["O", "18h", 0.1314, 0.8686, 0.1902], ["O", "18h", 0.1379, 0.8621, 0.942]], "relaxed_in": "r²SCAN", "starting_structure": "a guess, made by putting other elements into another crystal's structure, and relaxing or resizing it with learned potentials"}, "ground_state": {"method": "r²SCAN", "program": "dft", "energy_above_hull_meV_per_atom": 0, "magnetic_order": "none"}, "run_times": {"this_property": ["r²SCAN relaxation in a fixed cell for the elastic constants, 5 runs (18 atoms, 4×4×4 k-mesh): from 8 s (5 steps) to 13 s (4 steps) on 16 vCPUs, summing to 48 s."]}}